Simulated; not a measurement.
{"title": "A molecule breaks one of a surface atom's bonds (the etchant: HF; the proton's relay: none; the surface: amorphous Si₃N₄ with 4.3 F and 4.3 NH per nm²; the site: 2; the bond: to *N (a back bond); the atom's end groups: F₃; the atom's bonds to the solid: 1; the earlier steps: 2 × HF)", "sort": "a molecule breaks one of a surface atom's bonds", "series": [{"series": "A molecule breaks one of a surface atom's bonds (the proton's relay: none; the surface: amorphous Si₃N₄ with 4.3 F and 4.3 NH per nm²; the site: 2; the bond: to *N (a back bond); the atom's end groups: F₃; the atom's bonds to the solid: 1; the earlier steps: 2 × HF)", "what_changes": "the etchant", "here": "HF"}, {"series": "A molecule breaks one of a surface atom's bonds (the etchant: HF; the surface: amorphous Si₃N₄ with 4.3 F and 4.3 NH per nm²; the site: 2; the bond: to *N (a back bond); the atom's end groups: F₃; the atom's bonds to the solid: 1; the earlier steps: 2 × HF)", "what_changes": "the proton's relay", "here": "none"}, {"series": "A molecule breaks one of a surface atom's bonds (the etchant: HF; the proton's relay: none; the atom's end groups: F₃; the atom's bonds to the solid: 1; the earlier steps: 2 × HF; the kind of bond: one to the solid)", "what_changes": "the surface and its site", "here": "amorphous Si₃N₄ with 4.3 F and 4.3 NH per nm²; site 2; (*N)SiF₃; bond to *N (a back bond)"}, {"series": "A molecule breaks one of a surface atom's bonds (the etchant: HF; the proton's relay: none; the surface: amorphous Si₃N₄ with 4.3 F and 4.3 NH per nm²; the site: 2; the atom's end groups at first: F; the kind of bond: one to the solid; the earlier steps' gas: HF)", "what_changes": "the number of earlier steps on that atom, and where an atom has unlike bonds the one that breaks", "here": "2, (*N)SiF₃, bond to *N (a back bond)"}], "method": "The structures were to be converged with r²SCAN+rVV10 on a slab, in VASP 6.6.1, after any search for them with a learned potential.", "no_result": "The potential found no product of an earlier step that holds together. ", "run_times": ["search for the lowest product with the learned potential PET-MAD and D3(BJ), 2 runs (97 atoms): 354 to 442 s each on 16 vCPUs (AMD EPYC, Intel Xeon)."]}